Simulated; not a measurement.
{"series": "Adsorption of C2H6 on rutile SnO₂(110)", "what_changes": "how the surface is ended", "about": "These values are gathered from the members' own records, and the series may have further members that aren't given here. A pair of members is compared in the methods that have both. The methods disagree on it if two put it in opposite orders, each by more than any stated margin, and it's otherwise too close to tell if one is within that margin. Signs are counted likewise. A percentage is null where the mean size is within the margin. Agreement between methods doesn't show that they're right.", "quantities": [{"quantity": "adsorption energy, in eV", "methods_and_checks": ["Plane-wave PAW DFT, with one adsorbate in a periodic slab's cell. A learned potential proposed the poses, r²SCAN+rVV10 relaxed the best, and the other functionals took its lowest structure, which they relaxed again on metals and left as it was elsewhere, so another form may be lower in them. Each value is for the lowest structure found in which the adsorbate stays whole, counted from the clean slab and the free adsorbate, and is negative for binding. A member that reacted in every start, or in effect in its lowest structure, is missing. Reactions weren't searched for and no barrier was calculated, so a member with no remark on a lower product may be only metastable too. Members can also differ in their cell, as each one's coverage shows, and unlike surfaces in their slab's thickness and in how fully they're ended."], "members": [{"member": "bare rutile SnO₂(110)", "note": "0.8 per nm²; H partly bonded to the surface's Sn at 2.37 Å", "r²SCAN+rVV10": -0.57, "rev-vdW-DF2": -0.42, "RPBE-D3": -0.35, "HSE06-D3": -0.56, "ωB97M-V": -0.61}, {"member": "fluorinated rutile SnO₂(110), with 4.7 terminal F and 4.7 bridging F per nm²", "note": "0.8 per nm²; no bond to the surface; its class is unchecked against measurements", "r²SCAN+rVV10": -0.24, "rev-vdW-DF2": -0.18, "RPBE-D3": -0.19, "HSE06-D3": -0.24, "ωB97M-V": -0.24}, {"member": "hydroxylated rutile SnO₂(110), with 4.7 terminal OH and 4.7 bridging OH per nm²", "note": "0.8 per nm²; no bond to the surface; its class is unchecked against measurements", "r²SCAN+rVV10": -0.26, "rev-vdW-DF2": -0.2, "RPBE-D3": -0.24, "HSE06-D3": -0.27, "ωB97M-V": -0.27}], "agreement": {"margin": 0.05, "all methods": {"on_each_member's_sign": {"agree": 3, "disagree": 0}, "on_each_pair's_order": {"agree": 2, "disagree": 0, "too_close_to_tell": 1}}, "rev-vdW-DF2 against r²SCAN+rVV10": {"on_each_member's_sign": {"agree": 3, "disagree": 0}, "on_each_pair's_order": {"agree": 2, "disagree": 0, "too_close_to_tell": 1}, "mean_difference": 0.09, "mean_absolute_difference_as_percent_of_the_mean_size": 25.2, "mean_absolute_difference_in_changes_between_members_as_percent_of_their_mean_size": 27.3}, "RPBE-D3 against r²SCAN+rVV10": {"on_each_member's_sign": {"agree": 3, "disagree": 0}, "on_each_pair's_order": {"agree": 2, "disagree": 0, "too_close_to_tell": 1}, "mean_difference": 0.0967, "mean_absolute_difference_as_percent_of_the_mean_size": 27.1, "mean_absolute_difference_in_changes_between_members_as_percent_of_their_mean_size": 60.6}, "HSE06-D3 against r²SCAN+rVV10": {"on_each_member's_sign": {"agree": 3, "disagree": 0}, "on_each_pair's_order": {"agree": 2, "disagree": 0, "too_close_to_tell": 1}, "mean_difference": 0.0, "mean_absolute_difference_as_percent_of_the_mean_size": 1.9, "mean_absolute_difference_in_changes_between_members_as_percent_of_their_mean_size": 6.1}, "ωB97M-V against r²SCAN+rVV10": {"on_each_member's_sign": {"agree": 3, "disagree": 0}, "on_each_pair's_order": {"agree": 2, "disagree": 0, "too_close_to_tell": 1}, "mean_difference": -0.0167, "mean_absolute_difference_as_percent_of_the_mean_size": 4.7, "mean_absolute_difference_in_changes_between_members_as_percent_of_their_mean_size": 12.1}}}]}